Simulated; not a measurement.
{"formula": "Ba3Al4O9", "space_group": "P-1", "property": "orbital make-up of the electronic states", "method": {"name": "r²SCAN, with Löwdin's projections of the states", "program": "our DFT code", "known_error": "In our tests on 61 crystals, our DFT code and VASP agreed within 0.05 eV on a centre and 1 point on a share nine times in ten, but another choice of orbitals often changes a share by 10 to 60% of itself, and typically moves a centre by 0.1 eV, or by 0.3 for an early metal's d and 0.7 for a metal's p."}, "notes": ["Our DFT code projects the states on free atoms' orbitals, made orthogonal by Löwdin's method, and our own script averages over energy, so counts and shares are approximate.", "A shell's centre is the mean energy of the middle 80% of its filled states, over all its element's atoms, and its marks are the means around their 10% and 90% points. Its count includes its share of the bonds, so a formally empty shell has one too.", "What a shell has below the lowest energy that is counted, as in the 2s bands of N, O and F, is left out, so its count can be short.", "Energies are from the valence-band top, and states are counted down to −12 eV, or −17 for Ba 5p. A shell may have gaps between its marks, so its centre is a mean and needn't be a level. Weight in a distant band can pull a mark far out, and the centre too.", "The shares of the highest filled and the lowest empty state are means over any states that are degenerate with them. Those within 0.3 eV can differ, since a flatter band nearby can outweigh that state.", "The empty d shell of Ba is projected on for the shares, and not for the counts.", "The d shell of Ba is wide enough to take in part of the neighbours' states, so its weight in the filled states can be too high.", "These states are calculated without spin–orbit coupling, which would split Ba 5p.", "The remaining notes are on the crystal's structure and ground state.", "The gap in r²SCAN is typically 20 to 30% too narrow, by our tests."], "caution": "Some of these results are doubtful; see the notes after them.", "structure": {"cell": {"a": 6.935, "b": 8.155, "c": 9.764, "alpha": 85.04, "beta": 73.59, "gamma": 73.71}, "sites": [["Ba", "2i", 0.0485, 0.0546, 0.1945], ["Ba", "2i", 0.1763, 0.5607, 0.1523], ["Ba", "2i", 0.3034, 0.2175, 0.4626], ["Al", "2i", 0.2607, 0.722, 0.4331], ["Al", "2i", 0.3338, 0.558, 0.7323], ["Al", "2i", 0.4141, 0.1847, 0.8057], ["Al", "2i", 0.4339, 0.8224, 0.9112], ["O", "2i", 0.0386, 0.7903, 0.3712], ["O", "2i", 0.2044, 0.6994, 0.6197], ["O", "2i", 0.2318, 0.3819, 0.7914], ["O", "2i", 0.281, 0.0291, 0.8794], ["O", "2i", 0.2954, 0.6812, 0.8825], ["O", "2i", 0.31, 0.2308, 0.1939], ["O", "2i", 0.3984, 0.5184, 0.3546], ["O", "2i", 0.416, 0.7984, 0.0948], ["O", "2i", 0.4235, 0.8656, 0.3731]], "relaxed_in": "r²SCAN", "starting_structure": "a guess, made by putting other elements into another crystal's structure, and relaxing or resizing it with learned potentials"}, "values": {"filled_shells": {"Ba 5p": {"electrons_per_atom": 5.9, "centre_eV": -10.27, "lower_mark_eV": -10.6, "upper_mark_eV": -9.3}, "Al 3p": {"electrons_per_atom": 0.7, "centre_eV": -2.85, "lower_mark_eV": -5.4, "upper_mark_eV": -1.3}, "O 2p": {"electrons_per_atom": 5.3, "centre_eV": -1.74, "lower_mark_eV": -4.0, "upper_mark_eV": -0.4}}, "shares_within_0.3_eV_of_the_valence_band_top_percent": {"O 2p": 90, "Ba 5d": 4, "Al 3p": 1, "the rest": 4}, "shares_within_0.3_eV_of_the_conduction_band_bottom_percent": {"Ba 5d": 14, "O 2p": 4, "Al 3p": 2, "the rest": 81}, "shares_of_the_highest_filled_state_percent": {"O 2p": 92, "Ba 5d": 3, "Al 3p": 1, "the rest": 4}, "shares_of_the_lowest_empty_state_percent": {"Ba 5d": 10, "O 2p": 1, "Al 3p": 1, "the rest": 88}}, "ground_state": {"method": "r²SCAN", "program": "our DFT code", "energy_above_hull_meV_per_atom": 0, "magnetic_order": "none"}, "notes_on_the_results": {"notes": ["The highest energy at which Ba 5p holds most of the states is −9.87 eV, and the next band begins 4.50 eV above that.", "The rest of the states lies in shells that aren't named, such as most elements' outer s, or in no orbital, as between the atoms. At the conduction-band bottom it is so large that the named shells are a poor description. Most metals' empty p shells aren't projected on, so their neighbours' counts and shares take in part of that weight."]}, "run_times": {"this_property": ["Our DFT code, r²SCAN single point with density of states, 2 runs (32 atoms, 48 k-points, 378-point k-mesh for the density of states): 79 s to 2.8 min each on 16 vCPUs (AMD EPYC).", "Of these, the runs added for the analysis of the shells used 45 vCPU-minutes.", "Of these, the runs added for the analysis of the band edges used 21 vCPU-minutes."]}}